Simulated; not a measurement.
{"reaction": "WCp2 + N2H4 → W(NH2)2Cp2", "what": "Oxidative addition in the gas: the metal inserts into the N–NH2 bond of N2H4.", "abbreviations": {"Cp": "cyclopentadienyl, C5H5"}, "about": "One reaction of two uncharged molecules in the gas. The first is a precursor for atomic layer or chemical vapour deposition, a fragment of one or the product of its earlier exchanges, and the other a co-reactant, etchant, by-product or radical that it may meet. Such reactions run where doses overlap, and are only analogues of those on a surface. The reaction was listed by rule, so the same pair may react faster in another way, and its molecules may never have been made. Each is taken as a monomer, though some, such as BH3 and many of Al's, dimerise. Formulas show which atoms are joined, and no multiple bonds.", "method": {"program": "PySCF 2.15.1, in Gaussian basis sets with density fitting. Elements beyond Kr have scalar-relativistic core potentials, and lighter ones no relativity.", "search": "The learned potential OrbMol-v2 searched each molecule's shapes, conformers and spins. It sought the path from random guesses with the bonds half made, and by drawing the free molecules together, and followed each saddle down on both sides. Isomers of one complex are taken to interconvert freely.", "structures": "The lowest few forms of each molecule and the lowest path's saddles were relaxed in ωB97X-D3(BJ), in def2-TZVP with def2-SVP on C and H. So were that path's intermediates, and the reactants' complex and the deepest one where the potential binds them by over 34 kJ/mol, in one whole spin. That functional also gave the harmonic vibrations (by finite differences), the dipoles, the Mayer bond orders and the Hirshfeld charges, whose free atoms are spherical, spin-restricted Hartree–Fock ones.", "energies": "Single points on those structures in def2-TZVPD, with no counterpoise correction. ωB97M-V is the main method, and each molecule has the spin that is lowest in it. Open shells are unrestricted, and so is a singlet saddle, pair's complex or molecule with a partly filled d shell, where ωB97X-D3(BJ) finds that lower. Those states were tested for stability only in that functional, from which the others start. The d⁰ molecules of Cr, Ru and Os were tested too, unless a doubt says otherwise, but are taken as open shells only where all four functionals prefer that by 8 kJ/mol or more, since exact exchange favours it. Other singlet molecules are restricted and untested. r²SCAN has no exact exchange, and usually puts barriers too low. Spin–orbit coupling is left out, but for the levels of free O, OH and halogen atoms, which are from separate first-order PBE0 runs in our DFT code.", "thermal_terms": "Ideal gases at 1 bar, of rigid rotors with unscaled harmonic vibrations, each in one conformer. The entropy of modes under about 100 cm⁻¹ is damped by Grimme's formula. All the methods share these terms."}, "known_errors": ["Against measurements on small molecules, ωB97M-V missed three of our five marks. Its reaction enthalpies are off by 7 kJ/mol on average (8%) in 27 cases with no transition metal, which passed, and by 20 (24%) in 14 with one, which missed. Its 16 rates of abstraction are off threefold on average, which passed. Its 12 other rates are off twentyfold, and their changes between like cases by 106%, which missed. The worst are its only two of transition metals: Ti(NMe2)4 with NH3 is ten million times too slow, for no known reason, and Fe(CO)4 with H2, which changes spin, 20,000 times too fast. Its 20 activation energies are off by 7 kJ/mol (42%), which missed. In that order CCSD(T), which lacks that Ti case, is off by 6%, 16%, elevenfold, eightfold and 21%. Four more cases have no calculated rate. Nearly all the rates are of silanes and germanes, and none is of Mo, W, Ru, Rh or Ir, nor of an exchange between centres, a silylation, an addition to an oxo or a transfer of O.", "In 47 random cases with a rate, most of them small, a separate search from other random starts gave one over ten times higher in 1 (2%), by 300,000 times, and over ten times lower in 2.", "DFT refines only the potential's lowest saddle for a stage, unless that fails. "], "molecules": {"WCp2": {"spin": "triplet", "other_spins_over_it_kJ_mol": {"singlet, as one determinant that mixes spins (⟨S²⟩ is 0.99 in ωB97M-V), so the pure spin's gap can be twice this": {"ωB97M-V": 17.7, "PW6B95-D3(BJ)": 16.2, "PBE0-D3(BJ)": 18.0, "r²SCAN-D4": 18.8}}, "charges_e": ["W +0.20"], "dipole_D": 0.37, "symmetry_number": 10}, "N2H4": {"spin": "singlet", "reacting_bonds": ["N–N 1.42 Å, order 1.08"], "charges_e": ["N -0.23"], "dipole_D": 2.04, "symmetry_number": 2}, "W(NH2)2Cp2": {"spin": "singlet", "reacting_bonds": ["W–N 2.07 Å, order 1.03"], "charges_e": ["W +0.41"], "dipole_D": 1.94, "symmetry_number": 2}}, "the_parted_bond_in_the_product": "N–N 2.57 Å, order 0.00", "reaction_enthalpy_at_298_K_kJ_mol": {"ωB97M-V": -240.2, "PW6B95-D3(BJ)": -251.5, "PBE0-D3(BJ)": -235.9, "r²SCAN-D4": -257.9, "range": "22.0 kJ/mol, 9% of their mean size", "signs": "agree"}, "of_which_zero_point_kJ_mol": 6.2, "reaction_entropy_at_298_K_J_mol_K": -185.2, "ωB97M-V_reaction_free_energy_at_1_bar_kJ_mol": {"100 °C": -171.5, "200 °C": -154.0, "300 °C": -137.0, "400 °C": -120.4}, "paths": [{"whole_spin": "singlet", "tries": 208, "path": "The lowest found, which DFT didn't confirm whole, so it has no rate. A lower one may exist.", "stages": [{"no_saddle_in_DFT": "The potential has one between the reactants' complex and the product. DFT converged no saddle from it.", "electronic_energy_of_the_potentials_saddle_over_the_free_reactants_kJ_mol": {"ωB97M-V": 175.4, "PW6B95-D3(BJ)": 147.5, "PBE0-D3(BJ)": 160.8, "r²SCAN-D4": 133.0, "range": "42.4 kJ/mol, 28% of their mean size", "signs": "agree"}}]}, {"whole_spin": "triplet", "tries": 396, "path": "The lowest found, which DFT didn't confirm whole, so it has no rate. A lower one may exist.", "stages": [{"no_saddle_in_DFT": "The potential has one between the reactants' complex and the product. DFT converged one from it, but its descents didn't reach those minima.", "electronic_energy_of_the_potentials_saddle_over_the_free_reactants_kJ_mol": {"ωB97M-V": 186.5, "PW6B95-D3(BJ)": 170.5, "PBE0-D3(BJ)": 185.2, "r²SCAN-D4": 157.1, "range": "29.4 kJ/mol, 17% of their mean size", "signs": "agree"}}], "lowest_complexes_found": [{"what": "the reactants' complex", "enthalpy_over_the_free_reactants_at_298_K_kJ_mol": {"ωB97M-V": -15.8, "PW6B95-D3(BJ)": -16.3, "PBE0-D3(BJ)": -16.0, "r²SCAN-D4": -16.1, "range": "0.5 kJ/mol, 3% of their mean size", "signs": "agree"}, "entropy_at_298_K_J_mol_K": -120.9, "parting": ["N–N 1.43 Å, order 1.09"], "forming": ["W–N 3.85 Å, order 0.03", "W–N 4.01 Å, order 0.00"], "charge_on_the_first_reactants_atoms_e": 0.05, "spin_on_them": 1.96}]}], "doubts": ["An open 5d shell has strong spin–orbit coupling, which is left out, and can move these energies by tens of kJ/mol."], "run_times": ["search over shapes, conformers and spins, with the learned potential OrbMol-v2, 2 runs (6 to 21 atoms): 16 to 312 s each on 4 vCPUs (AMD EPYC).", "ωB97X-D3(BJ) relaxations and vibrations, and single points in four functionals, in PySCF (21 atoms): 5,001 s on 8 vCPUs (AMD EPYC).", "ωB97X-D3(BJ) relaxations and vibrations, and single points in four functionals, in PySCF (6 atoms): 35 s on 4 vCPUs (AMD EPYC).", "search over shapes, conformers and spins, with the learned potential OrbMol-v2 (27 atoms): 389 s on 16 vCPUs (AMD EPYC).", "ωB97X-D3(BJ) relaxations and vibrations, and single points in four functionals, in PySCF (27 atoms): 5,803 s on 16 vCPUs (AMD EPYC).", "search for a reaction's path, with the learned potential OrbMol-v2, 4 runs (27 atoms): 1,085 to 4,851 s each on 16 vCPUs (AMD EPYC, Intel Xeon).", "ωB97X-D3(BJ) saddle search and vibrations, and single points in four functionals, in PySCF, 2 runs (27 atoms): 10,606 to 11,673 s each on 16 vCPUs (AMD EPYC).", "ωB97X-D3(BJ) relaxation of a complex, its vibrations, and single points in four functionals, in PySCF (27 atoms): 9,928 s on 16 vCPUs (AMD EPYC)."]}